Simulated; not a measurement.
{"series": "Diffusion of Y along interfaces of Rh (fcc)", "what_changes": "the liner or cap", "about": "These values are gathered from the members' own records, and the series may have further members that aren't given here. A pair of members is compared in the methods that have both. The methods disagree on it if two put it in opposite orders, each by more than any stated margin, and it's otherwise too close to tell if one is within that margin. Signs are counted likewise. A percentage is null where the mean size is within the margin. Agreement between methods doesn't show that they're right.", "quantities": [{"quantity": "activation energy in the easiest direction, in eV"}, {"quantity": "segregation energy of the lowest state, in eV (negative where it's bound)", "methods_and_checks": ["r²SCAN forms and saddles in the DFT code, from a learned potential's search, with the other methods as single points on those structures, scaled to their own lattices. They're at 0 K, with one defect in a small periodic cell. Each activation energy counts from the lowest state in its own cell, so an interface that binds the mover can have a higher one than the crystal and still carry more. H, B, C, N and O were made to travel only as interstitials. Guests weren't tried inside the liner or cap. This sort missed its lab check, of activation energies along wires' interfaces. Differences between liners or caps were off by 0.39 eV, or 128% of their measured size. Real liners and caps are often amorphous, and ours are crystals."], "members": [{"member": "coincidence interface of Rh(111) with O-terminated α-quartz SiO2(0001)", "note": "For Y in place of Rh, with one Rh vacancy, at the interface: in its lowest form the two sides have sheared by 0.5 Å, which one defect couldn't do to a wide interface, so its energy depends on the cell's coverage. For Y as an interstitial, or on a site beside an interstitial Rh atom, at the interface: the host can rebuild around it into a structure that is 1.83 eV lower in r²SCAN, at the relaxations' settings. That was set aside, so its forms here are only metastable, and a route through rebuilt ones might have a lower top. For Y as an interstitial, or on a site beside an interstitial Rh atom, at the interface: it probably lies lower just beyond the searched zone, so it may not stay at the interface.", "r²SCAN": -4.79, "PBEsol": -4.93, "RPBE": -4.92}, {"member": "coincidence interface of Rh(111) with Ti-terminated TiN(111)", "r²SCAN": -0.25, "PBEsol": -0.29, "RPBE": -0.28}, {"member": "coincidence interface of Rh(111) with β-Si3N4(0001)", "r²SCAN": -2.63, "PBEsol": -2.64, "RPBE": -2.33}], "agreement": {"margin": 0.05, "all methods": {"on_each_member's_sign": {"agree": 3, "disagree": 0}, "on_each_pair's_order": {"agree": 3, "disagree": 0}}, "PBEsol against r²SCAN": {"on_each_member's_sign": {"agree": 3, "disagree": 0}, "on_each_pair's_order": {"agree": 3, "disagree": 0}, "mean_difference": -0.0633, "mean_absolute_difference_as_percent_of_the_mean_size": 2.5, "mean_absolute_difference_in_changes_between_members_as_percent_of_their_mean_size": 2.9}, "RPBE against r²SCAN": {"on_each_member's_sign": {"agree": 3, "disagree": 0}, "on_each_pair's_order": {"agree": 3, "disagree": 0}, "mean_difference": 0.0467, "mean_absolute_difference_as_percent_of_the_mean_size": 6.0, "mean_absolute_difference_in_changes_between_members_as_percent_of_their_mean_size": 9.5}}}, {"quantity": "activation energy in the easiest direction less the perfect crystal's, in eV"}, {"quantity": "activation energy of that mover's dilute flux in the easiest direction less the perfect crystal's, in eV (with the segregation energy counted)"}]}